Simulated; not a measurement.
{"reaction": "Ti(N(CH3)2)3Cp + Si2H6 → Ti(N(CH3)2)2(SiH3)Cp + SiH3N(CH3)2", "what": "Silylation in the gas: N(CH3)2 on Ti changes places with SiH3 on the Si of Si2H6.", "abbreviations": {"Cp": "cyclopentadienyl, C5H5"}, "about": "One reaction of two uncharged molecules in the gas. The first is a precursor for atomic layer or chemical vapour deposition, a fragment of one or the product of its earlier exchanges, and the other a co-reactant, etchant, by-product or radical that it may meet. Such reactions run where doses overlap, and are only analogues of those on a surface. The reaction was listed by rule, so the same pair may react faster in another way, and its molecules may never have been made. Each is taken as a monomer, though some, such as BH3 and many of Al's, dimerise. Formulas show which atoms are joined, and no multiple bonds.", "method": {"program": "PySCF 2.15.1, in Gaussian basis sets with density fitting. Elements beyond Kr have scalar-relativistic core potentials, and lighter ones no relativity.", "search": "The learned potential OrbMol-v2 searched each molecule's shapes, conformers and spins. It sought the path from random guesses with the bonds half made, and by drawing the free molecules together, and followed each saddle down on both sides. Isomers of one complex are taken to interconvert freely.", "structures": "The lowest few forms of each molecule and the lowest path's saddles were relaxed in ωB97X-D3(BJ), in def2-TZVP with def2-SVP on C and H. So were that path's intermediates, and the reactants' complex and the deepest one where the potential binds them by over 34 kJ/mol, in one whole spin. That functional also gave the harmonic vibrations (by finite differences), the dipoles, the Mayer bond orders and the Hirshfeld charges, whose free atoms are spherical, spin-restricted Hartree–Fock ones.", "energies": "Single points on those structures in def2-TZVPD, with no counterpoise correction. ωB97M-V is the main method, and each molecule has the spin that is lowest in it. Open shells are unrestricted, and so is a singlet saddle, pair's complex or molecule with a partly filled d shell, where ωB97X-D3(BJ) finds that lower. Those states were tested for stability only in that functional, from which the others start. The d⁰ molecules of Cr, Ru and Os were tested too, unless a doubt says otherwise, but are taken as open shells only where all four functionals prefer that by 8 kJ/mol or more, since exact exchange favours it. Other singlet molecules are restricted and untested. r²SCAN has no exact exchange, and usually puts barriers too low. Spin–orbit coupling is left out, but for the levels of free O, OH and halogen atoms, which are from separate first-order PBE0 runs in our DFT code.", "thermal_terms": "Ideal gases at 1 bar, of rigid rotors with unscaled harmonic vibrations, each in one conformer. The entropy of modes under about 100 cm⁻¹ is damped by Grimme's formula. All the methods share these terms.", "rates": "Transition-state theory from the free reactants over each saddle, with Eckart's tunnelling. That is in series with their meeting, as hard spheres 5 Å across, and with the products' parting, by detailed balance with such a meeting (or for a single product, with its falling apart at kT/h). They're forward rates, in the limit of high pressure, with any complex in a steady state. An error of 10 kJ/mol changes one eightfold at 300 °C. The shared entropies' error can be tenfold too, and isn't in the spread."}, "known_errors": ["Against measurements on small molecules, ωB97M-V missed three of our five marks. Its reaction enthalpies are off by 7 kJ/mol on average (8%) in 27 cases with no transition metal, which passed, and by 20 (24%) in 14 with one, which missed. Its 16 rates of abstraction are off threefold on average, which passed. Its 12 other rates are off twentyfold, and their changes between like cases by 106%, which missed. The worst are its only two of transition metals: Ti(NMe2)4 with NH3 is ten million times too slow, for no known reason, and Fe(CO)4 with H2, which changes spin, 20,000 times too fast. Its 20 activation energies are off by 7 kJ/mol (42%), which missed. In that order CCSD(T), which lacks that Ti case, is off by 6%, 16%, elevenfold, eightfold and 21%. Four more cases have no calculated rate. Nearly all the rates are of silanes and germanes, and none is of Mo, W, Ru, Rh or Ir, nor of an exchange between centres, a silylation, an addition to an oxo or a transfer of O.", "In 47 random cases with a rate, most of them small, a separate search from other random starts gave one over ten times higher in 1 (2%), by 300,000 times, and over ten times lower in 2.", "DFT refines only the potential's lowest saddle for a stage, unless that fails. "], "molecules": {"Ti(N(CH3)2)3Cp": {"spin": "singlet", "reacting_bonds": ["Ti–N 1.91 Å, order 1.00"], "dipole_D": 0.39, "symmetry_number": 1}, "Si2H6": {"spin": "singlet", "reacting_bonds": ["Si–Si 2.33 Å, order 0.95"], "charges_e": ["Si +0.20"], "dipole_D": 0.0, "symmetry_number": 6}, "Ti(N(CH3)2)2(SiH3)Cp": {"spin": "singlet", "reacting_bonds": ["Ti–Si 2.55 Å, order 0.89"], "dipole_D": 3.33, "symmetry_number": 1}, "SiH3N(CH3)2": {"spin": "singlet", "reacting_bonds": ["Si–N 1.72 Å, order 1.11"], "charges_e": ["Si +0.34"], "dipole_D": 1.06, "symmetry_number": 1}}, "reaction_enthalpy_at_298_K_kJ_mol": {"ωB97M-V": 0.1, "PW6B95-D3(BJ)": 5.7, "PBE0-D3(BJ)": 9.4, "r²SCAN-D4": 20.9, "range": "20.8 kJ/mol, 230% of their mean size", "signs": "too near zero to tell"}, "of_which_zero_point_kJ_mol": 4.4, "reaction_entropy_at_298_K_J_mol_K": 16.5, "ωB97M-V_reaction_free_energy_at_1_bar_kJ_mol": {"100 °C": -6.1, "200 °C": -7.8, "300 °C": -9.5, "400 °C": -11.1}, "paths": [{"whole_spin": "singlet", "tries": 272, "path": "The lowest found. A lower one may exist.", "stages": [{"imaginary_mode_cm-1": "173i", "enthalpy_over_the_free_reactants_at_298_K_kJ_mol": {"ωB97M-V": 114.7, "PW6B95-D3(BJ)": 92.4, "PBE0-D3(BJ)": 112.0, "r²SCAN-D4": 122.7, "range": "30.3 kJ/mol, 27% of their mean size", "signs": "agree"}, "of_which_zero_point_kJ_mol": 22.5, "entropy_at_298_K_J_mol_K": -243.8, "parting": ["Ti–N 2.36 Å, order 0.34", "Si–Si 2.63 Å, order 0.52"], "forming": ["Ti–Si 2.83 Å, order 0.55", "Si–N 1.85 Å, order 0.74"], "other_bonds_between_the_two": ["Ti–Si 3.04 Å, order 0.19"], "charge_on_the_first_reactants_atoms_e": 0.22, "structure_Å": "Ti 0.00 0.00 0.00; C -0.91 0.06 3.14; H -1.42 -0.92 3.15; H 0.17 -0.11 3.26; H -1.26 0.64 4.01; N -1.20 0.77 1.89; C -2.63 1.11 1.90; H -3.24 0.20 1.97; H -2.87 1.74 2.77; H -2.90 1.66 0.99; C -2.86 -0.02 -0.90; H -3.63 0.77 -0.96; H -3.10 -0.75 -1.70; H -2.96 -0.53 0.06; N -1.52 0.52 -1.09; C -1.40 0.91 -2.49; H -0.41 1.29 -2.73; H -2.15 1.70 -2.74; H -1.60 0.05 -3.16; C 2.58 0.37 -1.76; H 2.73 -0.71 -1.74; H 2.58 0.69 -2.82; H 3.45 0.85 -1.27; N 1.34 0.77 -1.11; C 1.20 2.22 -1.22; H 1.22 2.53 -2.28; H 2.02 2.75 -0.70; H 0.25 2.57 -0.80; C 0.58 -1.96 1.22; H 0.90 -1.90 2.26; C -0.75 -2.11 0.75; H -1.65 -2.17 1.36; C -0.70 -2.16 -0.66; H -1.56 -2.26 -1.33; C 0.64 -2.01 -1.06; H 0.99 -1.96 -2.09; C 1.44 -1.90 0.10; H 2.52 -1.76 0.15; Si 1.97 1.03 1.76; H 2.72 -0.26 1.91; H 1.96 1.52 3.18; H 2.92 1.94 1.06; Si -0.28 2.39 1.86; H 0.97 3.21 1.68; H -0.67 2.83 3.24; H -1.14 3.03 0.83"}]}], "rates": {"°C": [100, 200, 300, 400], "log10_rate_constant_cm3_per_molecule_and_s": {"ωB97M-V": [-35.1, -31.5, -29.0, -27.3], "PW6B95-D3(BJ)": [-32.0, -29.0, -27.0, -25.6], "PBE0-D3(BJ)": [-34.7, -31.2, -28.8, -27.1], "r²SCAN-D4": [-36.2, -32.3, -29.8, -27.9], "range": [4.2, 3.3, 2.8, 2.3]}, "ωB97M-V_log10_chance_per_collision": [-25.6, -22.0, -19.6, -17.9], "ωB97M-V_limited_at_300_°C_by": "a saddle", "ωB97M-V_tunnelling_factor_at_the_highest_saddle": [1.0, 1.0, 1.0, 1.0]}, "run_times": ["search over shapes, conformers and spins, with the learned potential OrbMol-v2, 2 runs (33 to 38 atoms): 283 to 296 s each on 16 vCPUs (AMD EPYC).", "ωB97X-D3(BJ) relaxations and vibrations, and single points in four functionals, in PySCF, 2 runs (33 to 38 atoms): 3,991 to 7,321 s each on 16 vCPUs (AMD EPYC).", "search over shapes, conformers and spins, with the learned potential OrbMol-v2, 2 runs (8 to 13 atoms): 16 to 20 s each on 4 vCPUs (AMD EPYC, Intel Xeon).", "ωB97X-D3(BJ) relaxations and vibrations, and single points in four functionals, in PySCF, 2 runs (8 to 13 atoms): 60 to 245 s each on 4 vCPUs (AMD EPYC).", "search for a reaction's path, with the learned potential OrbMol-v2 (46 atoms): 3,761 s on 16 vCPUs (Intel Xeon).", "ωB97X-D3(BJ) saddle search and vibrations, and single points in four functionals, in PySCF (46 atoms): 12,181 s on 32 vCPUs (AMD EPYC).", "search for a reaction's path, with the learned potential OrbMol-v2 (46 atoms): 6,167 s on 32 vCPUs (AMD EPYC)."]}